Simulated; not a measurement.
{"formula": "CaVF7", "space_group": "P2_1/m", "property": "effective masses", "method": {"name": "r²SCAN without spin–orbit coupling or phonons, as the bare bands' conductivity masses, averaged over each edge's carriers at 300 K", "program": "The DFT code and BoltzTraP2 26.3.1"}, "notes": ["A carrier's mass is the harmonic mean over directions.", "The distance to the next band is the least at one k-point, among the states within 0.1 eV of the edge.", "A density-of-states mass gives the effective density of states at 300 K, and can lie under the conductivity mass where a band isn't parabolic.", "The remaining notes are on the crystal's structure and ground state.", "The gap of a halide in r²SCAN is typically 25 to 35% too narrow, by our tests."], "caution": "Some of these results are doubtful; see the notes after them.", "values": {"electron_mass_mₑ": 16, "electron_masses_by_direction_mₑ": {"at 16° from a": 26, "across that direction": 13}, "electron_density_of_states_mass_mₑ": 12, "effective_density_of_conduction_states_at_300_K_per_cm3": 1e+21, "conduction_bottom_at": "Γ", "distance_to_the_next_conduction_band_eV": 0.0, "hole_mass_mₑ": 9.8, "hole_masses_by_direction_mₑ": {"along b": 8.8, "at 20° from [10−1]": 9.4, "at 5° from [101]": 11}, "hole_density_of_states_mass_mₑ": 10, "effective_density_of_valence_states_at_300_K_per_cm3": 7.9e+20, "valence_top_at": "Γ", "distance_to_the_next_valence_band_eV": 0.0}, "structure": {"cell": {"a": 4.928, "b": 6.145, "c": 7.594, "beta": 109.79}, "sites": [["Ca", "2e", 0.0644, 0.25, 0.3538], ["V", "2e", 0.5268, 0.25, 0.7898], ["F", "2e", 0.2932, 0.25, 0.9162], ["F", "2e", 0.5579, 0.25, 0.5497], ["F", "2e", 0.7847, 0.25, 0.0336], ["F", "4f", 0.214, 0.0518, 0.6427], ["F", "4f", 0.2824, 0.5004, 0.2018]], "relaxed_in": "r²SCAN", "starting_structure": "a guess, made by putting other elements into a known structure and scaling its cell"}, "ground_state": {"method": "r²SCAN", "program": "dft", "energy_above_hull_meV_per_atom": 83, "magnetic_order": "none"}, "notes_on_the_results": {"notes": ["The remaining notes are on the crystal's structure and ground state.", "The crystal's relaxation moved far from the starting structure."], "on_the_method": {"known_error": "We have no test on bands as narrow as its electrons' and holes', whose masses depend strongly on the functional, and whose real carriers often hop as small polarons."}}, "run_times": {"this_property": ["r²SCAN single point with band energies, 4 runs (18 atoms, 54 k-points): from 6 s (bands at 78 k-points) to 14 s (bands at 320 k-points) on 16 vCPUs (AMD EPYC), summing to 45 s.", "r²SCAN single point with band energies (18 atoms, 54 k-points, bands at 13 k-points): 11 s on 4 vCPUs (AMD EPYC).", "BoltzTraP2, band interpolation and Boltzmann transport (18 atoms, 10 bands, 348 irreducible k-points): 9 s on 4 vCPUs (AMD EPYC).", "Together these used 13 vCPU-minutes."]}}